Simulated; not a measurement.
{"subject": "Segregation of P to the Σ7 (321)[-111] symmetric tilt boundary of W (bcc)", "series": ["Guests at the Σ7 (321)[-111] symmetric tilt boundary of W (bcc), in which the guest changes", "P at the grain boundaries of W (bcc), in which the boundary changes", "P at the Σ7 (321)[-111] symmetric tilt boundary of bcc metals, in which the host changes"], "method": "Plane-wave PAW r²SCAN, at a cutoff of 330 eV, with no spin–orbit coupling, zero-point energy or entropy. The periodic cell has 150 sites and one guest for every 0.94 nm² of the boundary, 9.4 Å from its images. Its size is fixed, and its second boundary, whose atoms are held, is 13.0 Å away. The learned potential PET-MAD proposed forms at the boundary from 66 starts. r²SCAN relaxed 6 of those forms, mostly the likeliest to be lowest. The perfect crystal, in a cell of 128 sites, was searched likewise. The starts had the guest both on sites and in holes, and an atom that it replaces goes to the perfect crystal. A guest beside a vacancy wasn't tried, and a large one may lie lower there. Relaxations ran to 0.015 eV/Å, looser than the program's default, on 4 k-points with a Gaussian smearing of 0.25 eV. Each energy is a single point on 26 k-points, at a smearing of 0.15 eV, with a search for lower electronic states, extrapolated to no smearing. In those the program solves a few k-points and interpolates to the rest, which isn't its default, and the search's trials take a coarser mesh. The other cells' meshes are about as dense. The other methods are such single points on r²SCAN's lowest structures, scaled to their own volume of W: PBEsol (330 eV, lengths × 0.9952) and RPBE (330 eV, lengths × 1.0091). Neighbours are an element's atoms up to 1.25 times as far as its nearest. A segregation energy is a form's energy less that of the guest's lowest form in the perfect crystal, so a negative one means that the boundary binds it. Whether the guest would dissolve or precipitate isn't tested.", "known_errors": "In our tests on 14 cases in metals, twice the area moved the lowest segregation energy by 0.04 eV on average (6% of the mean size, and at most 0.20 eV), and the change in the work of separation by 0.05 eV on average (5% of the mean size, and at most 0.39 eV). Harder searches on other potentials found a form over 0.05 eV lower, in the bulk or at the boundary, in none of 40 random cases, and on the faces in 1 of 40.", "lab_check": "This sort missed its lab check, of segregation energies in metals. Differences between guests' enthalpies in one metal were off by 0.43 eV, or 139% of their measured size. The median of three of our higher-energy boundaries stood for a polycrystal. Ours is the lowest site's energy at 0 K, while a measurement is made hot, and averages over many sites.", "clean_boundary": {"method": "r²SCAN", "crystal": "bcc", "sigma": 7, "disorientation_deg": 38.21, "energy_J_m2": 2.531, "excess_volume_A": 0.29, "work_of_separation_J_m2": 5.1, "roomiest_hole_radius_A": 2.1, "roomiest_hole_radius_in_the_bulk_A": 1.77, "repeat_in_coincidence_cells": 1, "found_by": "A search of 3,081 trials on interatomic potentials, ranked by the learned PET-MAD, varied the grains' slide, the boundary's number of atoms and its repeat, at the crystal's composition. r²SCAN relaxed the lowest candidates, and this is the lowest of those that ended soundly, or the simplest that ties with it."}, "in_the_perfect_crystal": [{"form": "in place of W", "r²SCAN": {"site_without_the_guest": {"neighbours": "14 W at a mean 2.92 Å", "Voronoi_volume_A3": 15.9}, "guest_to_neighbours_A": {"W": [2.73, 2.73, 2.73, 2.73, 2.74, 2.74, 2.74, 2.74, 3.17, 3.17, 3.17, 3.17, 3.17, 3.17]}, "guest_Voronoi_volume_A3": 15.8, "largest_move_of_the_host_A": 0.01, "guest_Bader_charge_e": -0.93}}], "at_the_boundary": [{"form": "interstitial, 0.5 Å from the plane", "such_places_per_nm2": 5.32, "r²SCAN": {"nearest_site_of_the_clean_cell_A": 1.93, "guest_to_neighbours_A": {"W": [2.29, 2.35, 2.39, 2.46, 2.54, 2.61, 2.66]}, "guest_Voronoi_volume_A3": 13.7, "largest_move_of_the_host_A": 0.36, "guest_Bader_charge_e": -1.23, "segregation_energy_eV": -2.62}}, {"form": "in place of W, 0.6 Å from the plane", "such_places_per_nm2": 5.32, "r²SCAN": {"site_without_the_guest": {"neighbours": "11 W at a mean 2.83 Å", "Voronoi_volume_A3": 16.1}, "guest_to_neighbours_A": {"W": [2.48, 2.54, 2.55, 2.63, 2.68, 2.7, 2.83, 2.86, 2.97]}, "guest_Voronoi_volume_A3": 15.1, "largest_move_of_the_host_A": 0.18, "guest_Bader_charge_e": -1.07, "segregation_energy_eV": -1.98}}, {"form": "in place of W, 1.7 Å from the plane (the tightest site)", "such_places_per_nm2": 5.32, "r²SCAN": {"site_without_the_guest": {"neighbours": "11 W at a mean 2.81 Å", "Voronoi_volume_A3": 15.9}, "guest_to_neighbours_A": {"W": [2.48, 2.49, 2.62, 2.66, 2.71, 2.72, 2.79, 2.89, 2.93, 2.96]}, "guest_Voronoi_volume_A3": 15.0, "largest_move_of_the_host_A": 0.18, "guest_Bader_charge_e": -1.06, "segregation_energy_eV": -1.96}}, {"form": "interstitial, 1.8 Å from the plane", "such_places_per_nm2": 5.32, "r²SCAN": {"nearest_site_of_the_clean_cell_A": 1.4, "guest_to_neighbours_A": {"W": [2.3, 2.31, 2.38, 2.46, 2.58, 2.64]}, "guest_Voronoi_volume_A3": 14.4, "largest_move_of_the_host_A": 1.2, "guest_Bader_charge_e": -1.12, "segregation_energy_eV": -1.49}}, {"form": "near a site of W, whose atom it has pushed into a hole, 1.9 Å from the plane", "such_places_per_nm2": 5.32, "r²SCAN": {"site_without_the_guest": {"neighbours": "12 W at a mean 2.97 Å", "Voronoi_volume_A3": 18.3}, "guest_off_that_site_A": 0.87, "guest_to_neighbours_A": {"W": [2.25, 2.32, 2.38, 2.56, 2.57, 2.71]}, "guest_Voronoi_volume_A3": 14.1, "largest_move_of_the_host_but_for_the_pushed_atom_A": 0.25, "guest_Bader_charge_e": -1.05, "segregation_energy_eV": -1.14}}, {"form": "in place of W, 0.8 Å from the plane (the roomiest site)", "such_places_per_nm2": 5.32, "r²SCAN": {"site_without_the_guest": {"neighbours": "12 W at a mean 2.97 Å", "Voronoi_volume_A3": 18.3}, "guest_off_that_site_A": 0.67, "guest_to_neighbours_A": {"W": [2.5, 2.51, 2.63, 2.66, 2.77, 2.77, 3.05]}, "guest_Voronoi_volume_A3": 17.9, "largest_move_of_the_host_A": 0.26, "guest_Bader_charge_e": -0.97, "segregation_energy_eV": -0.91}}], "lowest_form": {"segregation_energy_eV": {"r²SCAN": -2.62, "PBEsol": -2.24, "RPBE": -2.33}, "agreement": "The methods agree on the sign. In r²SCAN, PBEsol and RPBE the boundary binds the guest. They span 0.38 eV, or 15% of the largest."}, "cohesion": {"method": "The cell is parted at the weakest cut that was found for the clean boundary (others may be as weak) by 13 Å of vacuum, with a dipole correction, and relaxed. The change in the work of separation is the guest's energy on the faces less that in its lowest form at the boundary (Rice and Wang's measure), so a positive one strengthens it and a negative one embrittles it. This is ideal brittle parting, with no plasticity, and it matters only as far as the guest gathers there. r²SCAN relaxed 3 of the potential's forms on the faces.", "lab_check": "This sort passed its lab check, of the sign of a guest's effect on cohesion in metals. Most of those measurements are loose, and the size of the change is unchecked.", "with_the_guest_in_its_lowest_form_on_or_just_under_either_face": {"form": "added, 0.6 Å beyond the outermost plane of a face", "r²SCAN": {"guest_to_neighbours_A": {"W": [2.45, 2.49, 2.52, 2.59]}, "largest_move_of_the_host_A": 0.11, "guest_Bader_charge_e": -0.9, "change_in_work_function_eV": 0.08, "segregation_energy_eV": -4.01}, "change_in_work_of_separation_eV_per_guest": {"r²SCAN": -1.4, "PBEsol": -1.26, "RPBE": -1.33}, "at_this_coverage": {"r²SCAN": {"J_m2": -0.24, "percent_of_the_clean_work": -4.7}}, "agreement": "The methods agree on the sign. In r²SCAN, PBEsol and RPBE it lowers the work of separation of the boundary. They span 0.14 eV, or 10% of the largest."}, "with_the_guest_left_where_that_cut_finds_it": "the same form"}, "structure": {"about": "The lowest form at the boundary, relaxed in r²SCAN, in Å, from the guest outwards. The boundary is normal to z.", "cell": [[7.318, 6.846, 0.0], [-6.404, 6.846, 0.0], [0.0, 0.0, 25.992]], "atoms": "P 0.00 0.00 0.00; W -1.04 -0.65 1.93; W 0.97 -0.55 -2.06; W -0.07 2.00 -1.31; W 0.89 1.96 1.17; W 0.01 -2.54 -0.15; W 1.85 -0.62 1.74; W -1.85 -0.52 -1.85; W -1.86 1.87 1.11; W 2.67 1.92 -1.27; W -2.84 1.93 -1.26; W -2.75 -2.56 -0.13; W 2.76 -2.55 -0.16; W -0.04 1.39 3.59; W -0.03 -3.00 2.70; W -0.98 1.45 -3.70; W -3.71 -0.61 1.69; W 3.67 -0.53 -1.83; W -0.95 -2.92 -2.78; W 3.61 1.92 1.11; W 1.79 1.46 -3.70; W -0.91 4.30 -0.15; W 1.81 -2.95 -2.79; W 0.89 -1.04 4.34; W -0.05 -0.99 -4.48; W 1.83 4.29 -0.14; W 2.70 1.38 3.55; W -2.79 1.39 3.56; W -0.96 3.86 2.66; W 2.72 -3.00 2.67; W 4.55 -0.60 1.64; W -1.89 -1.05 4.39; W -2.79 -3.00 2.71; W 0.89 3.96 -2.79; W -4.58 -0.52 -1.77; W 1.79 3.88 2.69; W -4.60 1.91 1.11; W -0.96 -4.92 1.11; W 0.82 -4.93 -1.24; W -1.86 3.93 -2.79; W -2.79 -0.99 -4.43; W 2.72 -1.00 -4.48; W -3.72 1.44 -3.66; W -1.93 -4.93 -1.24; W -3.70 -2.92 -2.76; W 3.64 -1.04 4.31; W 4.53 1.44 -3.66; W -0.94 0.92 6.07; W 0.89 3.37 5.21; W 0.86 0.96 -6.19; W -0.05 3.42 -5.32; W -0.94 -3.49 5.22; W 1.81 0.91 6.05; W 0.86 -3.44 -5.32; W -4.62 -1.03 4.32; W -1.86 3.37 5.20; W 1.81 -3.48 5.20; W 0.89 6.25 1.64; W -0.06 -5.41 -3.65; W -1.89 0.95 -6.18; W 0.88 -5.46 3.53; W -0.01 6.32 -1.79; W -1.89 -3.43 -5.31; W 5.45 1.38 3.53; W 2.69 3.42 -5.32; W -2.80 3.41 -5.32; W -0.02 -1.52 6.88; W 5.45 -0.98 -4.44; W -3.69 0.92 6.06; W -5.53 -0.98 -4.43; W 3.63 3.36 5.21; W 3.60 0.96 -6.18; W -0.98 -1.48 -7.00; W -0.04 5.81 4.30; W 1.77 -1.48 -7.00; W 2.72 -1.52 6.87; W -2.77 -1.52 6.88; W 4.55 0.91 6.05; W -4.64 0.95 -6.17; W -3.73 -1.48 -6.99; W -0.03 2.88 7.73; W -0.98 2.91 -7.84; W 4.52 -1.48 -7.00; W -0.03 -5.93 6.05; W 1.76 2.91 -7.84; W -0.97 -5.89 -6.17; W 0.89 0.44 8.61; W 2.72 2.87 7.73; W -2.77 2.88 7.72; W 0.89 -3.97 7.73; W -0.94 5.33 6.86; W -0.07 0.45 -8.73; W -0.07 -3.94 -7.84; W -1.86 0.44 8.61; W 0.85 5.37 -6.99; W 1.80 5.33 6.87; W -1.86 -3.97 7.73; W 2.67 0.46 -8.73; W -3.73 2.91 -7.84; W -2.82 0.46 -8.73; W -2.81 -3.94 -7.84; W 3.63 0.44 8.60; W -0.93 -1.99 9.37; W 0.85 -1.96 -9.49; W 1.82 -1.99 9.37; W -4.61 0.44 8.61; W -1.89 -1.96 -9.49; W -3.67 -1.99 9.37; W 5.42 0.46 -8.73; W 3.60 -1.96 -9.49; W -5.56 0.46 -8.73; W -0.95 2.38 10.25; W 0.90 4.86 9.37; W 4.56 -1.98 9.37; W 0.84 2.39 -10.35; W -0.06 4.89 -9.49; W 1.79 2.38 10.26; W 6.37 0.44 8.60; W -4.63 -1.96 -9.48; W -1.90 2.39 -10.35; W -3.70 2.38 10.25; W -0.04 -4.46 10.25; W 3.59 2.39 -10.35; W -0.06 -0.01 11.23; W -0.99 -4.46 -10.35; W 1.76 -4.46 -10.35; W -1.03 0.02 -11.39; W 4.54 2.38 10.25; W 1.72 0.02 -11.39; W 2.69 -0.01 11.23; W -2.80 -0.01 11.23; W -3.77 0.02 -11.39; W 0.95 -2.43 11.77; W -0.05 -2.50 -11.88; W -1.80 -2.43 11.77; W 4.46 0.02 -11.39; W 2.69 -2.50 -11.88; W -2.80 -2.50 -11.88; W 5.43 -0.01 11.23; W -5.55 -0.01 11.23; W 0.03 4.41 11.77; W 3.69 -2.43 11.77; W -0.97 4.34 -11.88; W 1.78 4.34 -11.88; W -4.54 -2.43 11.77; W 0.85 2.01 12.84; W -6.52 0.02 -11.39; W -1.90 2.01 12.84; W 3.59 2.01 12.84; W -0.98 -4.83 12.84; W -4.64 2.01 12.84"}, "run_times": ["relaxations with the learned potential PET-MAD, which propose the guest's sites, 3 runs (128 to 150 atoms): 69 to 412 s each on 16 vCPUs (AMD EPYC).", "r²SCAN relaxation, 18 runs (128 to 151 atoms): 101 to 563 s each on 8 vCPUs (AMD EPYC).", "r²SCAN single point, with a search for lower electronic states, in the DFT code, 9 runs (128 to 151 atoms): 31 to 60 s each on one H200.", "PBEsol stresses of the perfect crystal, for its lattice, in the DFT code (1 atoms): 4 s on 16 vCPUs (AMD EPYC).", "PBEsol single point, with a search for lower electronic states, in the DFT code, 5 runs (128 to 151 atoms): 14 to 31 s each on one H200.", "RPBE stresses of the perfect crystal, for its lattice, in the DFT code (1 atoms): 5 s on 16 vCPUs (AMD EPYC).", "RPBE single point, with a search for lower electronic states, in the DFT code, 6 runs (128 to 151 atoms): 12 to 37 s each on one H200.", "r²SCAN single point, with a search for lower electronic states, in the DFT code (150 atoms): 37 s on one H100.", "PBEsol single point, with a search for lower electronic states, in the DFT code (150 atoms): 33 s on one H100.", "r²SCAN single point, with a search for lower electronic states, in the DFT code (151 atoms): 1,571 s on 16 vCPUs (AMD EPYC)."]}